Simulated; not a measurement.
{"reaction": "MoHCp(CO)3 + O → MoCp(CO)3 + OH", "what": "Abstraction in the gas: O takes H from Mo.", "abbreviations": {"Cp": "cyclopentadienyl, C5H5"}, "about": "One reaction of two uncharged molecules in the gas. The first is a precursor for atomic layer or chemical vapour deposition, a fragment of one or the product of its earlier exchanges, and the other a co-reactant, etchant, by-product or radical that it may meet. Such reactions run where doses overlap, and are only analogues of those on a surface. The reaction was listed by rule, so the same pair may react faster in another way, and its molecules may never have been made. Each is taken as a monomer, though some, such as BH3 and many of Al's, dimerise. Formulas show which atoms are joined, and no multiple bonds.", "method": {"program": "PySCF 2.15.1, in Gaussian basis sets with density fitting. Elements beyond Kr have scalar-relativistic core potentials, and lighter ones no relativity.", "search": "The learned potential OrbMol-v2 searched each molecule's shapes, conformers and spins. It sought the path from random guesses with the bonds half made, and by drawing the free molecules together, and followed each saddle down on both sides. Isomers of one complex are taken to interconvert freely.", "structures": "The lowest few forms of each molecule and the lowest path's saddles were relaxed in ωB97X-D3(BJ), in def2-TZVP with def2-SVP on C and H. So were that path's intermediates, and the reactants' complex and the deepest one where the potential binds them by over 34 kJ/mol, in one whole spin. That functional also gave the harmonic vibrations (by finite differences), the dipoles, the Mayer bond orders and the Hirshfeld charges, whose free atoms are spherical, spin-restricted Hartree–Fock ones.", "energies": "Single points on those structures in def2-TZVPD, with no counterpoise correction. ωB97M-V is the main method, and each molecule has the spin that is lowest in it. Open shells are unrestricted, and so is a singlet saddle, pair's complex or molecule with a partly filled d shell, where ωB97X-D3(BJ) finds that lower. Those states were tested for stability only in that functional, from which the others start. The d⁰ molecules of Cr, Ru and Os were tested too, unless a doubt says otherwise, but are taken as open shells only where all four functionals prefer that by 8 kJ/mol or more, since exact exchange favours it. Other singlet molecules are restricted and untested. r²SCAN has no exact exchange, and usually puts barriers too low. Spin–orbit coupling is left out, but for the levels of free O, OH and halogen atoms, which are from separate first-order PBE0 runs in our DFT code.", "thermal_terms": "Ideal gases at 1 bar, of rigid rotors with unscaled harmonic vibrations, each in one conformer. The entropy of modes under about 100 cm⁻¹ is damped by Grimme's formula. All the methods share these terms.", "rates": "Transition-state theory from the free reactants over each saddle, with Eckart's tunnelling. That is in series with their meeting, as hard spheres 5 Å across, and with the products' parting, by detailed balance with such a meeting (or for a single product, with its falling apart at kT/h). They're forward rates, in the limit of high pressure, with any complex in a steady state. An error of 10 kJ/mol changes one eightfold at 300 °C. The shared entropies' error can be tenfold too, and isn't in the spread."}, "known_errors": ["Against measurements on small molecules, ωB97M-V missed three of our five marks. Its reaction enthalpies are off by 7 kJ/mol on average (8%) in 27 cases with no transition metal, which passed, and by 20 (24%) in 14 with one, which missed. Its 16 rates of abstraction are off threefold on average, which passed. Its 12 other rates are off twentyfold, and their changes between like cases by 106%, which missed. The worst are its only two of transition metals: Ti(NMe2)4 with NH3 is ten million times too slow, for no known reason, and Fe(CO)4 with H2, which changes spin, 20,000 times too fast. Its 20 activation energies are off by 7 kJ/mol (42%), which missed. In that order CCSD(T), which lacks that Ti case, is off by 6%, 16%, elevenfold, eightfold and 21%. Four more cases have no calculated rate. Nearly all the rates are of silanes and germanes, and none is of Mo, W, Ru, Rh or Ir, nor of an exchange between centres, a silylation, an addition to an oxo or a transfer of O.", "In 47 random cases with a rate, most of them small, a separate search from other random starts gave one over ten times higher in 1 (2%), by 300,000 times, and over ten times lower in 2.", "DFT refines only the potential's lowest saddle for a stage, unless that fails. "], "molecules": {"MoHCp(CO)3": {"spin": "singlet", "reacting_bonds": ["Mo–H 1.70 Å, order 0.72"], "charges_e": ["Mo +0.30"], "dipole_D": 3.69, "symmetry_number": 1}, "O": {"spin": "triplet", "dipole_D": 0.0, "symmetry_number": 1}, "MoCp(CO)3": {"spin": "doublet", "charges_e": ["Mo +0.32"], "dipole_D": 3.56, "symmetry_number": 1}, "OH": {"spin": "doublet", "reacting_bonds": ["O–H 0.98 Å, order 0.99"], "charges_e": ["O -0.17"], "dipole_D": 1.75, "symmetry_number": 1}}, "reaction_enthalpy_at_298_K_kJ_mol": {"ωB97M-V": -145.7, "PW6B95-D3(BJ)": -144.7, "PBE0-D3(BJ)": -144.6, "r²SCAN-D4": -153.9, "range": "9.3 kJ/mol, 6% of their mean size", "signs": "agree"}, "of_which_zero_point_kJ_mol": 0.3, "reaction_entropy_at_298_K_J_mol_K": 37.8, "ωB97M-V_reaction_free_energy_at_1_bar_kJ_mol": {"100 °C": -159.6, "200 °C": -163.1, "300 °C": -166.5, "400 °C": -169.7}, "paths": [{"whole_spin": "triplet", "tries": 80, "path": "The lowest found. A lower one may exist.", "stages": [{"no_barrier": "On the potential the free reactants can fall together into the products' complex with no barrier. ωB97X-D3(BJ) single points at 18 places on that approach, from +12 to -254 kJ/mol over those molecules in their lowest spins, show none over 4 kJ/mol, though one between two of them wouldn't show, and that functional and basis tend to bind more than ωB97M-V does."}], "lowest_complexes_found": [{"what": "the products' complex", "enthalpy_over_the_free_reactants_at_298_K_kJ_mol": {"ωB97M-V": -273.8, "PW6B95-D3(BJ)": -266.4, "PBE0-D3(BJ)": -257.0, "r²SCAN-D4": -284.1, "range": "27.1 kJ/mol, 10% of their mean size", "signs": "agree"}, "entropy_at_298_K_J_mol_K": -92.8, "parting": ["Mo–H 2.60 Å, order 0.04"], "forming": ["O–H 0.96 Å, order 0.96"], "other_bonds_between_the_two": ["Mo–O 1.99 Å, order 0.97"], "charge_on_the_first_reactants_atoms_e": 0.41, "spin_on_them": 1.83}, {"what": "the reactants' complex", "enthalpy_over_the_free_reactants_at_298_K_kJ_mol": {"ωB97M-V": -121.7, "PW6B95-D3(BJ)": -115.5, "PBE0-D3(BJ)": -111.9, "r²SCAN-D4": -161.7, "range": "49.8 kJ/mol, 39% of their mean size", "signs": "agree"}, "entropy_at_298_K_J_mol_K": -97.3, "parting": ["Mo–H 1.72 Å, order 0.88"], "forming": ["O–H 2.63 Å, order 0.03"], "other_bonds_between_the_two": ["Mo–O 1.73 Å, order 1.93"], "charge_on_the_first_reactants_atoms_e": 0.38, "spin_on_them": 1.61}]}], "rates": {"no_saddle": "The methods enter only by the reaction's free energy, so their agreement says nothing of the rate's error.", "°C": [100, 200, 300, 400], "log10_rate_constant_cm3_per_molecule_and_s": {"hard spheres": [-9.2, -9.2, -9.2, -9.1]}, "ωB97M-V_log10_chance_per_collision": [0.0, 0.0, 0.0, 0.0], "ωB97M-V_limited_at_300_°C_by": "the reactants' meeting, so this is only a ceiling, and the need to line up can make the real rate far lower"}, "doubts": ["Some of these results are doubtful; see the notes after them."], "notes_on_the_results": {"doubts": ["At 100 °C and 1 bar a complex's free energy in ωB97M-V is 79 kJ/mol under both the free reactants' and the products'. So once collisions have cooled it the pair can be held there, and the products may come far more slowly than this rate, which counts only free reactants."]}, "run_times": ["search over shapes, conformers and spins, with the learned potential OrbMol-v2, 3 runs (2 to 18 atoms): 9 to 160 s each on 4 vCPUs (AMD EPYC, Intel Xeon).", "ωB97X-D3(BJ) relaxations and vibrations, and single points in four functionals, in PySCF, 2 runs (17 to 18 atoms): 2,907 to 3,299 s each on 8 vCPUs (AMD EPYC).", "ωB97X-D3(BJ) relaxations and vibrations, and single points in four functionals, in PySCF, 2 runs (1 to 2 atoms): 5 to 7 s each on 4 vCPUs (AMD EPYC).", "search for a reaction's path, with the learned potential OrbMol-v2 (19 atoms): 559 s on 16 vCPUs (AMD EPYC).", "ωB97X-D3(BJ) single points along a path, in PySCF (19 atoms): 2,937 s on 16 vCPUs (AMD EPYC).", "ωB97X-D3(BJ) relaxation of a complex, its vibrations, and single points in four functionals, in PySCF, 2 runs (19 atoms): 2,771 to 3,281 s each on 16 vCPUs (AMD EPYC, Intel Xeon)."]}